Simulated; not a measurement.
{"formula": "SrPd2Al3", "space_group": "P6/mmm", "property": "plasma frequency and Fermi velocity", "method": {"name": "r²SCAN", "program": "The DFT code and BoltzTraP2 26.3.1", "known_error": "In our tests on 28 metals, its plasma frequencies missed the measured ones by 13% in the median and were mostly too high, most of all in the magnets Fe and FeSn, at 1.7 and 2.6 times the measured."}, "notes": ["BoltzTraP2 interpolated the bands from 880 irreducible k-points. The sums over the Fermi surface are at 300 K, without spin–orbit coupling. The plasma frequency is Drude's, unscreened. All electrons are taken to have one mean free path λ, which isn't calculated. Correlations that make electrons heavier are left out."], "structure": {"cell": {"a": 9.581, "c": 4.25}, "sites": [["Sr", "1a", 0, 0, 0], ["Sr", "2d", "1/3", "2/3", 0.5], ["Pd", "6l", 0.1833, 0.3666, 0], ["Al", "3f", 0.5, 0, 0], ["Al", "6k", 0.3033, 0, 0.5]], "relaxed_in": "r²SCAN", "starting_structure": "a guess, made by putting other elements into another crystal's structure, and relaxing or resizing it with learned potentials"}, "values": {"plasma_frequency_eV": 4.13, "rms_fermi_velocity_1e5_m_per_s": 5.34, "resistivity_times_mean_free_path_1e-16_ohm_m2": 17.3, "lowest_plasma_frequency_eV": 3.54, "highest_plasma_frequency_eV": 5.11, "resistivity_times_mean_free_path_along_best_axis_1e-16_ohm_m2": 13.0, "resistivity_times_mean_free_path_along_worst_axis_1e-16_ohm_m2": 20.6}, "ground_state": {"method": "r²SCAN", "program": "dft", "energy_above_hull_meV_per_atom": 3, "magnetic_order": "none"}, "notes_on_the_results": {"notes": ["The plasma frequency is 3.54 eV in the ab plane and 5.11 along c, with a root mean square of 4.13. On their own k-mesh, these sums have 0.43 states per eV and atom at the Fermi level.", "The resistivity times λ is 20.6 × 10⁻¹⁶ Ω m² in the ab plane and 13.0 along c, with a harmonic mean of 17.3."]}, "run_times": {"this_property": ["r²SCAN single point with band energies, 9 runs (18 atoms, 144 k-points): from 13 s (bands at 72 k-points) to 42 s (bands at 880 k-points) on 16 vCPUs, summing to 3.4 min.", "BoltzTraP2, band interpolation and Boltzmann transport, 5 runs (18 atoms): from 7 s (8 bands, 30 irreducible k-points) to 20 s (9 bands, 880 irreducible k-points) on 4 vCPUs (AMD EPYC), summing to 65 s.", "Together these used 59 vCPU-minutes."]}}